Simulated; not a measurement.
{"property": "nucleation of a metal on a surface: a small cluster, flat against heaped", "metal": "Ag", "atoms": 4, "substrate": "Rh(111)", "series": ["Ag clusters on Rh(111), by the number of atoms", "Clusters of 4 atoms on Rh(111), by the metal", "Clusters of 4 Ag atoms, by the substrate"], "slab": "The slab was cut from the bulk crystal, and its lowest 32 atoms are held. Its cell has 64 atoms.", "method": "Plane-wave PAW DFT, with a dipole correction, a 3×3 k-mesh and 0.15 eV of Gaussian smearing, from which the energies are extrapolated to none. PBEsol (cutoff 420 eV) chose the structures. r²SCAN+rVV10 (450 eV) and RPBE (420 eV) relaxed those again wherever they give a value, with no wider search. Each of these has its own lattice constant. In the DFT code each final energy had a search for lower electronic states with collinear spins, which doesn't try every magnetic order. There is no spin–orbit, zero-point or thermal term, and no vibrations were calculated. The free atom is in each method's lowest state, which needn't be the real atom's.", "search": "The learned potentials PET-MAD-S v1.6.0 and PET-OMat-S v1.0.0 (with D3) relaxed 200 random, grown and altered starts, and any that split or came within 4.3 Å of its periodic image was dropped. PBEsol at 420 eV on a 2×2 k-mesh shifted off Γ began to relax 17 of their low structures, and went on with 7, of which 3 had the full settings. A potential also chose some of the relaxations' steps, but every structure here ends on DFT's own forces (at most 0.06 eV/Å, or 0.08 in the other relaxed methods).", "definitions": "A cluster is heaped if an atom sits on top of others, or stands over 1.2 Å above one and clearly further from the slab, so an upright one counts. Any other is called flat, and can be tilted, puckered or even three-dimensional. Either may be a saddle. One under which a bond of the slab has parted counts apart, as reacted. Reactions, alloying and defects weren't searched for. But for their difference, the energies are of the lower of flat and heaped, and a positive binding is a gain.", "known_errors": "This method missed our own marks against measurements. In r²SCAN+rVV10, dimers' binding on metals had a median error of 47% (0.09 eV; always guessing the measured median gives 34%), too strong in 6 of 14, with the right sign in 10 of 11 changes over 0.1 eV. Lone atoms' binding, nearly all on metals, had a median error of 26% (0.53 eV; always guessing the measured median gives 15%), too strong in 21 of 26, with the right sign in 48 of 62 changes over 0.1 eV. Whether the flat cluster of six is the lower gave the observed wetting in 50 of 59 pairs, and wrongly said 'wets' in 9 and 'does not wet' in 0, while guessing that metals alone are wetted gets 50. No nitride, silica or passivated face was among these. A search of twice the effort from another seed, on 25 random pairs of this sort, ended over 0.1 eV lower for 8 of 129 structures and as much higher for 1 (by at most 1.2 eV, or 11% of that one's binding against free atoms). It found 6 forms that the first hadn't, and missed 3. With a denser mesh (and a metal one layer thicker) or a wider sheet, the binding per atom of 12 clusters of four against free atoms moved by at most 0.09 eV (2%). Heaped less flat moved by at most 0.11 eV (10% of its mean size), but for one case whose new search missed the lowest heap, by 2.0 eV.", "doubts": ["Some of these results are doubtful; see the notes after them."], "energies_eV": {"heaped less flat, for the whole cluster (positive if flat is lower)": {"PBEsol": 0.8, "r²SCAN+rVV10": 0.9, "RPBE": 0.51}, "binding per atom, against lone adatoms": {"PBEsol": 0.21, "r²SCAN+rVV10": 0.21, "RPBE": 0.11}, "binding of the last atom, against a lone adatom": {"PBEsol": 0.32, "r²SCAN+rVV10": 0.32, "RPBE": 0.15}, "energy per atom over the bulk metal": {"PBEsol": 0.08, "r²SCAN+rVV10": 0.09, "RPBE": -0.06}, "binding per atom, against free atoms": {"PBEsol": 3.0, "r²SCAN+rVV10": 3.08, "RPBE": 2.07}, "binding against two clusters, of 2 and 2 atoms": {"PBEsol": 0.51, "r²SCAN+rVV10": 0.5, "RPBE": 0.24}}, "agreement_on_the_sign": {"heaped less flat, for the whole cluster (positive if flat is lower)": "all 3 methods agree", "binding per atom, against lone adatoms": "all 3 methods agree"}, "structures_in_PBEsol": {"surface_cell_ang": [[10.69, 0.0], [5.35, 9.26]], "flat": {"shape": "planar", "raised_atoms": 0, "distances_between_neighbours_ang": [2.8, 2.8, 2.8, 2.8, 2.82], "each_atom's_nearest_in_the_slab_ang": ["Rh 2.69, Rh 2.74, Rh 2.74", "Rh 2.72, Rh 2.75, Rh 2.77", "Rh 2.72, Rh 2.74, Rh 2.77", "Rh 2.71, Rh 2.71, Rh 2.76"], "heights_over_the_clean_slab's_highest_atom_but_H_ang": [2.23, 2.26, 2.27, 2.24], "largest_move_of_a_slab_atom_but_H_ang": 0.04, "bader_charge_e": 0.23, "atoms'_Hirshfeld_moments_muB": [0.0, 0.0, 0.0, 0.0], "moment_of_the_cell_muB": 0.0, "work_function_eV": 4.32, "binding_within_the_cluster_lifted_off_and_frozen_eV": 5.12, "binding_of_that_frozen_cluster_to_the_slab_eV": 6.89, "distance_to_its_periodic_image_ang": 6.9, "atoms_from_its_middle_ang": ["Ag -2.09 -1.21 -0.02", "Ag 0.71 -1.22 0.01", "Ag -0.71 1.22 0.01", "Ag 2.09 1.21 -0.01"], "nearest_slab_atoms_ang": ["Rh -3.38 -1.95 -2.26", "Rh 2.01 2.74 -2.24", "Rh 3.37 0.37 -2.24", "Rh -0.68 2.74 -2.24", "Rh 2.03 -1.96 -2.24", "Rh -2.05 0.40 -2.24", "Rh -0.68 -1.97 -2.24", "Rh 0.68 0.39 -2.24"]}, "heaped": {"shape": "three-dimensional", "raised_atoms": 1, "distances_between_neighbours_ang": [2.7, 2.7, 2.7, 2.83, 2.83, 2.83], "each_atom's_nearest_in_the_slab_ang": ["Rh 2.69, Rh 2.76, Rh 2.76", "Rh 2.69, Rh 2.76, Rh 2.76", "Rh 2.69, Rh 2.76, Rh 2.76", "Rh 4.68"], "heights_over_the_clean_slab's_highest_atom_but_H_ang": [2.25, 2.25, 2.25, 4.4], "largest_move_of_a_slab_atom_but_H_ang": 0.03, "bader_charge_e": 0.24, "atoms'_Hirshfeld_moments_muB": [0.0, 0.0, 0.0, 0.0], "moment_of_the_cell_muB": 0.0, "work_function_eV": 4.35, "binding_within_the_cluster_lifted_off_and_frozen_eV": 4.33, "binding_of_that_frozen_cluster_to_the_slab_eV": 6.88, "distance_to_its_periodic_image_ang": 7.9, "atoms_from_its_middle_ang": ["Ag -1.41 -0.82 -0.54", "Ag 1.42 -0.82 -0.54", "Ag 0.00 1.63 -0.54", "Ag 0.00 0.00 1.62"], "nearest_slab_atoms_ang": ["Rh -2.70 -1.56 -2.78", "Rh 0.00 3.11 -2.78", "Rh 2.70 -1.56 -2.78", "Rh -1.36 0.79 -2.79", "Rh 1.36 0.79 -2.79", "Rh 0.00 -1.57 -2.79"]}}, "lone_adatom": {"binding_against_the_free_atom_eV": {"PBEsol": 2.79, "r²SCAN+rVV10": 2.87, "RPBE": 1.97}, "in_PBEsol": {"each_atom's_nearest_in_the_slab_ang": ["Rh 2.68, Rh 2.68, Rh 2.68"], "heights_over_the_clean_slab's_highest_atom_but_H_ang": [2.17], "largest_move_of_a_slab_atom_but_H_ang": 0.03, "bader_charge_e": 0.12, "atoms'_Hirshfeld_moments_muB": [0.0], "moment_of_the_cell_muB": 0.0, "work_function_eV": 4.77}}, "free_atom's_unpaired_electrons": {"PBEsol": 1.0, "r²SCAN+rVV10": 1.0, "RPBE": 1.0}, "bulk_metal_cohesive_energy_eV": {"PBEsol": 3.09, "r²SCAN+rVV10": 3.17, "RPBE": 2.02}, "clean_slab_in_PBEsol": {"work_function_eV": 5.29}, "other_runs": "Those of the lone adatom, the clean slab and the other references are in this pair's record of two atoms, and each smaller cluster's in its own.", "notes_on_the_results": {"doubts": ["The clean slab is magnetic in r²SCAN+rVV10, which may be an artefact, and the energies there include whatever of that magnetism the metal quenches."]}, "run_times": ["search for a cluster's structures on the learned potential PET-MAD-S v1.6.0 (68 atoms): 375 s on 8 vCPUs (AMD EPYC).", "search for a cluster's structures on the learned potential PET-OMat-S v1.0.0 (68 atoms): 170 s on 8 vCPUs (AMD EPYC).", "PBEsol points of a first look at a cluster (first steps chosen on PET-MAD-S v1.6.0, corrected to them), in the DFT code, 10 runs (68 atoms): 60 to 192 s each on 8 vCPUs (AMD EPYC, AMD EPYC 9755, Intel Xeon).", "PBEsol points of a first look at a cluster (first steps chosen on PET-OMat-S v1.0.0, corrected to them), in the DFT code, 7 runs (68 atoms): 58 to 163 s each on 8 vCPUs (AMD EPYC, AMD EPYC 9755, Intel Xeon).", "PBEsol points that relax a cluster, with the search for lower states (first steps chosen on PET-OMat-S v1.0.0, corrected to them), in the DFT code (68 atoms): 420 s on 16 vCPUs (Intel Xeon).", "PBEsol points that relax a cluster, with the search for lower states (first steps chosen on PET-MAD-S v1.6.0, corrected to them), in the DFT code, 2 runs (68 atoms): 317 to 476 s each on 16 vCPUs (AMD EPYC, Intel Xeon).", "r²SCAN+rVV10 points that relax a cluster, with the search for lower states (first steps chosen on PET-OMat-S v1.0.0, corrected to them), in the DFT code (68 atoms): 434 s on 16 vCPUs (AMD EPYC).", "RPBE points that relax a cluster, with the search for lower states (first steps chosen on PET-OMat-S v1.0.0, corrected to them), in the DFT code (68 atoms): 416 s on 16 vCPUs (AMD EPYC).", "PBEsol single points of a cluster lifted off its slab, with the search for lower states, in the DFT code, 2 runs (4 atoms): 48 to 62 s each on 8 vCPUs (Intel Xeon).", "r²SCAN+rVV10 points that relax a cluster, with the search for lower states (first steps chosen on PET-MAD-S v1.6.0, corrected to them), in the DFT code (68 atoms): 471 s on 16 vCPUs (AMD EPYC).", "RPBE points that relax a cluster, with the search for lower states (first steps chosen on PET-MAD-S v1.6.0, corrected to them), in the DFT code (68 atoms): 303 s on 16 vCPUs (AMD EPYC)."]}